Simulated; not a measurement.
{"series": "Adsorption of HBr on the hydroxylated (100) faces of Si and Ge", "what_changes": "the share of Ge", "about": "These values are gathered from the members' own records, and the series may have further members that aren't given here. A pair of members is compared in the methods that have both. The methods disagree on it if two put it in opposite orders, each by more than any stated margin, and it's otherwise too close to tell if one is within that margin. Signs are counted likewise. A percentage is null where the mean size is within the margin. Agreement between methods doesn't show that they're right.", "quantities": [{"quantity": "adsorption energy, in eV", "methods_and_checks": ["Plane-wave PAW DFT, with one adsorbate in a periodic slab's cell. A learned potential proposed the poses, r²SCAN+rVV10 relaxed the best, and the other functionals took its lowest structure, which they relaxed again on metals and left as it was elsewhere, so another form may be lower in them. Each value is for the lowest structure found in which the adsorbate stays whole, counted from the clean slab and the free adsorbate, and is negative for binding. A member that reacted in every start, or in effect in its lowest structure, is missing. Reactions weren't searched for and no barrier was calculated, so a member with no remark on a lower product may be only metastable too. Members can also differ in their cell, as each one's coverage shows, and unlike surfaces in their slab's thickness and in how fully they're ended."], "members": [{"member": "Si(100)-(2×1), with one OH and one H on each dimer, and every OH on the same side of the row", "note": "0.8 per nm²; hydrogen-bonded; counted from a metastable form of the clean slab; the search also met a lower product of a reaction, at -0.53 eV in r²SCAN+rVV10; its class is unchecked against measurements", "r²SCAN+rVV10": -0.51, "rev-vdW-DF2": -0.48, "RPBE-D3": -0.42, "HSE06-D3": -0.51, "ωB97M-V": -0.38}, {"member": "Si₀.₅Ge₀.₅(100), with OH on each dimer's Si and H on its Ge, on alternate sides of the row", "note": "0.8 per nm²; hydrogen-bonded; its class is unchecked against measurements", "r²SCAN+rVV10": -0.47, "rev-vdW-DF2": -0.45, "RPBE-D3": -0.42, "HSE06-D3": -0.52, "ωB97M-V": -0.4}, {"member": "Ge(100)-(2×1), with one OH and one H on each dimer, and every OH on the same side of the row", "note": "0.8 per nm²; hydrogen-bonded; the search also met a lower product of a reaction, at -0.95 eV in r²SCAN+rVV10; its class is unchecked against measurements", "r²SCAN+rVV10": -0.32, "rev-vdW-DF2": -0.29, "RPBE-D3": -0.28, "HSE06-D3": -0.36, "ωB97M-V": -0.32}], "agreement": {"margin": 0.05, "all methods": {"on_each_member's_sign": {"agree": 3, "disagree": 0}, "on_each_pair's_order": {"agree": 2, "disagree": 0, "too_close_to_tell": 1}}, "rev-vdW-DF2 against r²SCAN+rVV10": {"on_each_member's_sign": {"agree": 3, "disagree": 0}, "on_each_pair's_order": {"agree": 2, "disagree": 0, "too_close_to_tell": 1}, "mean_difference": 0.0267, "mean_absolute_difference_as_percent_of_the_mean_size": 6.2, "mean_absolute_difference_in_changes_between_members_as_percent_of_their_mean_size": 5.3}, "RPBE-D3 against r²SCAN+rVV10": {"on_each_member's_sign": {"agree": 3, "disagree": 0}, "on_each_pair's_order": {"agree": 2, "disagree": 0, "too_close_to_tell": 1}, "mean_difference": 0.06, "mean_absolute_difference_as_percent_of_the_mean_size": 13.8, "mean_absolute_difference_in_changes_between_members_as_percent_of_their_mean_size": 26.3}, "HSE06-D3 against r²SCAN+rVV10": {"on_each_member's_sign": {"agree": 3, "disagree": 0}, "on_each_pair's_order": {"agree": 2, "disagree": 0, "too_close_to_tell": 1}, "mean_difference": -0.03, "mean_absolute_difference_as_percent_of_the_mean_size": 6.9, "mean_absolute_difference_in_changes_between_members_as_percent_of_their_mean_size": 26.3}, "ωB97M-V against r²SCAN+rVV10": {"on_each_member's_sign": {"agree": 3, "disagree": 0}, "on_each_pair's_order": {"agree": 2, "disagree": 0, "too_close_to_tell": 1}, "mean_difference": 0.0667, "mean_absolute_difference_as_percent_of_the_mean_size": 15.4, "mean_absolute_difference_in_changes_between_members_as_percent_of_their_mean_size": 68.4}}}]}